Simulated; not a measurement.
{"series": "Grain boundaries in CoSi2 (fluorite): symmetric tilt about [1-10]", "what_changes": "the tilt angle, which is 0° on (001)", "about": "These values are gathered from the members' own records, and the series may have further members that aren't given here. A pair of members is compared in the methods that have both. The methods disagree on it if two put it in opposite orders, each by more than any stated margin, and it's otherwise too close to tell if one is within that margin. Signs are counted likewise. A percentage is null where the mean size is within the margin. Agreement between methods doesn't show that they're right.", "quantities": [{"quantity": "the boundary's energy, in J/m²"}, {"quantity": "the work of separation, in J/m²"}, {"quantity": "the excess volume, in Å³/Å²", "methods_and_checks": ["DFT at 0 K in the DFT code, on the lowest form that a search with potentials found, but for any that was set aside. r²SCAN relaxed it, and PBEsol and RPBE are single points, scaled to their own bulk volumes. The boundary has the crystal's own composition. The parted faces keep the boundary's repeat, with no larger reconstruction, and may keep part of the boundary. A larger repeat or a further search may find a weaker cut. Our energies of conducting compounds' boundaries have no lab check, as we found no usable measurement."], "members": [{"member": "17.9°, Σ83 (119)[1-10] symmetric tilt boundary", "note": "So one of another composition may be lower. A lower candidate was set aside, since its grains had distorted to their middles or its relaxation hadn't ended.", "r²SCAN": 0.22}, {"member": "22.8°, Σ51 (117)[1-10] symmetric tilt boundary", "note": "So one of another composition may be lower. The grains are distorted even in their middles (an atom's neighbours lie up to 0.20 Å from their places), so the two boundaries interact. ", "r²SCAN": 0.1}, {"member": "31.6°, Σ27 (115)[1-10] symmetric tilt boundary", "note": "So one of another composition may be lower.", "r²SCAN": 0.32}, {"member": "38.9°, Σ9 (114)[1-10] symmetric tilt boundary", "note": "So one of another composition may be lower.", "r²SCAN": 0.3}, {"member": "50.5°, Σ11 (113)[1-10] symmetric tilt boundary", "note": "So one of another composition may be lower.", "r²SCAN": 0.06}, {"member": "62.4°, Σ67 (337)[1-10] symmetric tilt boundary", "note": "So one of another composition may be lower. Few or none of the search's random starts led straight to this form, so a lower one may well exist. The grains are distorted even in their middles (an atom's neighbours lie up to 0.16 Å from their places), so the two boundaries interact. ", "r²SCAN": 0.12}, {"member": "70.5°, Σ3 (112)[1-10] symmetric tilt boundary", "note": "So one of another composition may be lower.", "r²SCAN": 0.14}, {"member": "80.6°, Σ43 (335)[1-10] symmetric tilt boundary", "note": "So one of another composition may be lower. The grains are distorted even in their middles (an atom's neighbours lie up to 0.13 Å from their places), so the two boundaries interact. ", "r²SCAN": 0.1}, {"member": "86.6°, Σ17 (223)[1-10] symmetric tilt boundary", "note": "So one of another composition may be lower. Few or none of the search's random starts led straight to this form, so a lower one may well exist. With all its atoms free, the cleaved cell's thin grains or its second boundary changed, and r²SCAN's work of separation was 2.52 J/m². So the half of it around that boundary was held, which can leave the work a few per cent high. The grains are distorted even in their middles (an atom's neighbours lie up to 0.25 Å from their places), so the two boundaries interact. 75% of the cell's atoms fit neither grain, so this is a wide layer, perhaps of another phase, whose energy needn't be a sharp boundary's and may depend on the cell.", "r²SCAN": 0.14}, {"member": "109.5°, Σ3 (111)[1-10] symmetric tilt boundary", "note": "So one of another composition may be lower. Few or none of the search's random starts led straight to this form, so a lower one may well exist. Its disturbed atoms lie in separate layers, so the cell has a further fault beside the named boundary, and the values are those of both together.", "r²SCAN": -0.1}, {"member": "134.0°, Σ59 (553)[1-10] symmetric tilt boundary", "note": "So one of another composition may be lower. Few or none of the search's random starts led straight to this form, so a lower one may well exist. The grains are distorted even in their middles (an atom's neighbours lie up to 0.13 Å from their places), so the two boundaries interact. ", "r²SCAN": 0.11}, {"member": "141.1°, Σ9 (221)[1-10] symmetric tilt boundary", "note": "So one of another composition may be lower.", "r²SCAN": 0.09}, {"member": "153.5°, Σ19 (331)[1-10] symmetric tilt boundary", "note": "So one of another composition may be lower.", "r²SCAN": 0.1}, {"member": "163.9°, Σ51 (551)[1-10] symmetric tilt boundary", "note": "So one of another composition may be lower. Few or none of the search's random starts led straight to this form, so a lower one may well exist. The grains are distorted even in their middles (an atom's neighbours lie up to 0.20 Å from their places), so the two boundaries interact. ", "r²SCAN": 0.02}]}]}